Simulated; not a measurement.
{"property": "nucleation of a metal on a surface: a small cluster, flat against heaped", "metal": "Mn", "atoms": 4, "substrate": "bare ZrN(100)", "series": ["Mn clusters on bare ZrN(100), by the number of atoms", "Clusters of 4 atoms on bare ZrN(100), by the metal", "Clusters of 4 Mn atoms, by the substrate"], "slab": "The slab was cut from the bulk crystal, with 4 atomic layers. The lowest 2 are held at the bulk's places. Its cell has 104 atoms. ", "method": "Plane-wave PAW DFT, with a dipole correction, a 3×3 k-mesh and 0.15 eV of Gaussian smearing, from which the energies are extrapolated to none. r²SCAN+rVV10 (cutoff 510 eV) chose the structures. RPBE (510 eV) and PBEsol (510 eV) relaxed those again wherever they give a value, with no wider search. All are on r²SCAN+rVV10's lattice. In the DFT code each final energy had a search for lower electronic states with collinear spins, which doesn't try every magnetic order. There is no spin–orbit, zero-point or thermal term, and no vibrations were calculated. The free atom is in each method's lowest state, which needn't be the real atom's.", "search": "The learned potentials PET-MAD-S v1.6.0 and PET-OMat-S v1.0.0 (with D3) and a third one relaxed 450 random, grown and altered starts, and any that split or came within 4.3 Å of its periodic image was dropped. r²SCAN+rVV10 at 450 eV on a 2×2 k-mesh shifted off Γ began to relax 22 of their low structures, and went on with 8, of which 4 had the full settings. A potential also chose some of the relaxations' steps, but every structure here ends on DFT's own forces (at most 0.06 eV/Å, or 0.08 in the other relaxed methods).", "definitions": "A cluster is heaped if an atom sits on top of others, or stands over 1.2 Å above one and clearly further from the slab, so an upright one counts. Any other is called flat, and can be tilted, puckered or even three-dimensional. Either may be a saddle. One under which a bond of the slab has parted counts apart, as reacted. Reactions, alloying and defects weren't searched for. But for their difference, the energies are of the lower of flat and heaped, and a positive binding is a gain.", "known_errors": "This method missed our own marks against measurements. In r²SCAN+rVV10, dimers' binding on metals had a median error of 47% (0.09 eV; always guessing the measured median gives 34%), too strong in 6 of 14, with the right sign in 10 of 11 changes over 0.1 eV. Lone atoms' binding, nearly all on metals, had a median error of 26% (0.53 eV; always guessing the measured median gives 15%), too strong in 21 of 26, with the right sign in 48 of 62 changes over 0.1 eV. Whether the flat cluster of six is the lower gave the observed wetting in 50 of 59 pairs, and wrongly said 'wets' in 9 and 'does not wet' in 0, while guessing that metals alone are wetted gets 50. No nitride, silica or passivated face was among these. A search of twice the effort from another seed, on 25 random pairs of this sort, ended over 0.1 eV lower for 8 of 129 structures and as much higher for 1 (by at most 1.2 eV, or 11% of that one's binding against free atoms). It found 6 forms that the first hadn't, and missed 3. With a denser mesh (and a metal one layer thicker) or a wider sheet, the binding per atom of 12 clusters of four against free atoms moved by at most 0.09 eV (2%). Heaped less flat moved by at most 0.11 eV (10% of its mean size), but for one case whose new search missed the lowest heap, by 2.0 eV.", "doubts": ["Some of these results are doubtful; see the notes after them."], "energies_eV": {"heaped less flat, for the whole cluster (positive if flat is lower)": {"r²SCAN+rVV10": 0.54, "RPBE": 0.02, "PBEsol": 0.17}, "binding per atom, against lone adatoms": {"r²SCAN+rVV10": 0.58, "RPBE": 0.62, "PBEsol": 0.82}, "binding of the last atom, against a lone adatom": {"r²SCAN+rVV10": 1.24, "RPBE": 1.07, "PBEsol": 1.49}, "binding per atom, against free atoms": {"r²SCAN+rVV10": 2.71, "RPBE": 2.08, "PBEsol": 3.12}, "binding against two clusters, of 2 and 2 atoms": {"r²SCAN+rVV10": 1.23, "RPBE": 1.14, "PBEsol": 1.25}}, "agreement_on_the_sign": {"heaped less flat, for the whole cluster (positive if flat is lower)": "too close to tell, as a value is within 0.05 eV of zero", "binding per atom, against lone adatoms": "all 3 methods agree"}, "structures_in_r²SCAN+rVV10": {"surface_cell_ang": [[11.67, 0.0], [0.0, 11.67]], "flat": {"shape": "planar", "raised_atoms": 0, "distances_between_neighbours_ang": [2.82, 2.82, 2.82, 2.82], "each_atom's_nearest_in_the_slab_ang": ["N 2.10", "N 2.10", "N 2.10", "N 2.10"], "heights_over_the_clean_slab's_highest_atom_but_H_ang": [1.98, 1.98, 1.98, 1.98], "largest_move_of_a_slab_atom_but_H_ang": 0.13, "bader_charge_e": -0.03, "atoms'_Hirshfeld_moments_muB": [4.7, -4.7, -4.7, 4.7], "moment_of_the_cell_muB": 0.0, "work_function_eV": 3.89, "binding_within_the_cluster_lifted_off_and_frozen_eV": 2.79, "binding_of_that_frozen_cluster_to_the_slab_eV": 8.04, "distance_to_its_periodic_image_ang": 7.8, "atoms_from_its_middle_ang": ["Mn 1.96 0.40 0.00", "Mn -0.40 1.96 0.00", "Mn 0.39 -1.96 0.00", "Mn -1.96 -0.40 0.00"], "nearest_slab_atoms_ang": ["N 0.45 -2.26 -2.08", "N -0.45 2.26 -2.08", "N -2.26 -0.45 -2.08", "N 2.26 0.45 -2.08", "Zr 0.00 0.00 -2.13", "Zr 2.74 -1.83 -2.01", "Zr -2.74 1.82 -2.01", "Zr 1.83 2.74 -2.01", "Zr -1.83 -2.74 -2.01", "Zr 4.51 0.91 -2.06", "Zr -0.91 4.51 -2.06", "Zr -4.51 -0.91 -2.06", "Zr 0.91 -4.51 -2.06"]}, "heaped": {"shape": "three-dimensional", "raised_atoms": 1, "distances_between_neighbours_ang": [2.59, 2.59, 2.64, 2.86, 2.86], "each_atom's_nearest_in_the_slab_ang": ["N 2.00", "N 2.03", "N 2.00", "Zr 3.34"], "heights_over_the_clean_slab's_highest_atom_but_H_ang": [1.89, 1.89, 1.89, 3.28], "largest_move_of_a_slab_atom_but_H_ang": 0.14, "bader_charge_e": -0.22, "atoms'_Hirshfeld_moments_muB": [4.3, 4.2, 4.3, -4.5], "moment_of_the_cell_muB": 7.9, "work_function_eV": 3.71, "binding_within_the_cluster_lifted_off_and_frozen_eV": 3.41, "binding_of_that_frozen_cluster_to_the_slab_eV": 6.87, "distance_to_its_periodic_image_ang": 7.5, "atoms_from_its_middle_ang": ["Mn 0.79 -2.04 -0.35", "Mn -1.47 -0.30 -0.34", "Mn -0.06 2.19 -0.35", "Mn 0.73 0.15 1.04"], "nearest_slab_atoms_ang": ["N 0.92 -2.16 -2.34", "N 0.02 2.35 -2.34", "N -1.78 -0.36 -2.35", "Zr 0.58 0.12 -2.30", "Zr -2.28 1.92 -2.27", "Zr -1.37 -2.65 -2.27", "Zr 3.21 -1.70 -2.29", "Zr 2.31 2.80 -2.29", "Zr 1.38 -4.42 -2.31", "Zr -0.44 4.61 -2.31", "Zr -4.06 -0.81 -2.31"]}}, "lone_adatom": {"binding_against_the_free_atom_eV": {"r²SCAN+rVV10": 2.12, "RPBE": 1.47, "PBEsol": 2.3}, "in_r²SCAN+rVV10": {"each_atom's_nearest_in_the_slab_ang": ["N 2.04"], "heights_over_the_clean_slab's_highest_atom_but_H_ang": [1.95], "largest_move_of_a_slab_atom_but_H_ang": 0.09, "bader_charge_e": -0.18, "atoms'_Hirshfeld_moments_muB": [4.7], "moment_of_the_cell_muB": 4.5, "work_function_eV": 2.99}}, "free_atom's_unpaired_electrons": {"r²SCAN+rVV10": 5.0, "RPBE": 5.0, "PBEsol": 5.0}, "clean_slab_in_r²SCAN+rVV10": {"work_function_eV": 2.29}, "other_runs": "Those of the lone adatom, the clean slab and the other references are in this pair's record of two atoms, and each smaller cluster's in its own.", "notes_on_the_results": {"doubts": ["The program questioned the state or energy of the heaped cluster of 3 in RPBE (density_in_vacuum) and the heaped cluster in RPBE (density_in_vacuum)."]}, "run_times": ["relaxations with a learned potential, and not DFT, 4 runs (108 atoms): 1 to 18 s each on one shared H100.", "search for a cluster's structures on the learned potential PET-MAD-S v1.6.0 (108 atoms): 701 s on 8 vCPUs (AMD EPYC).", "search for a cluster's structures on the learned potential PET-OMat-S v1.0.0 (108 atoms): 546 s on 8 vCPUs (AMD EPYC).", "r²SCAN+rVV10 points of a first look at a cluster, in the DFT code, 4 runs (108 atoms): 226 to 728 s each on 16 vCPUs (AMD EPYC, Intel Xeon).", "r²SCAN+rVV10 points of a first look at a cluster (first steps chosen on PET-MAD-S v1.6.0, corrected to them), in the DFT code, 12 runs (108 atoms): 282 to 1,236 s each on 16 vCPUs (AMD EPYC, Intel Xeon).", "r²SCAN+rVV10 points of a first look at a cluster (first steps chosen on PET-OMat-S v1.0.0, corrected to them), in the DFT code, 6 runs (108 atoms): 273 to 709 s each on 16 vCPUs (AMD EPYC, Intel Xeon).", "r²SCAN+rVV10 points that relax a cluster, in the DFT code (108 atoms): 124 s on 16 vCPUs (Intel Xeon).", "r²SCAN+rVV10 points that relax a cluster (first steps chosen on PET-OMat-S v1.0.0, corrected to them), in the DFT code, 2 runs (108 atoms): 93 to 475 s each on 16 vCPUs (AMD EPYC, Intel Xeon).", "r²SCAN+rVV10 points that relax a cluster (first steps chosen on PET-MAD-S v1.6.0, corrected to them), in the DFT code, 5 runs (108 atoms): 459 to 1,873 s each on 16 vCPUs (AMD EPYC, Intel Xeon).", "r²SCAN+rVV10 points that relax a cluster, with the search for lower states (first steps chosen on PET-OMat-S v1.0.0, corrected to them), in the DFT code, 2 runs (108 atoms): 1,476 to 1,728 s each on 32 vCPUs (AMD EPYC).", "r²SCAN+rVV10 points that relax a cluster, with the search for lower states (first steps chosen on PET-MAD-S v1.6.0, corrected to them), in the DFT code, 2 runs (108 atoms): 2,550 to 2,585 s each on 32 vCPUs (AMD EPYC, Intel Xeon).", "RPBE points that relax a cluster, with the search for lower states (first steps chosen on PET-OMat-S v1.0.0, corrected to them), in the DFT code (108 atoms): 2,008 s on 32 vCPUs (AMD EPYC).", "PBEsol points that relax a cluster, with the search for lower states (first steps chosen on PET-OMat-S v1.0.0, corrected to them), in the DFT code (108 atoms): 2,198 s on 32 vCPUs (AMD EPYC).", "r²SCAN+rVV10 single points of a cluster lifted off its slab, with the search for lower states, in the DFT code, 2 runs (4 atoms): 132 to 262 s each on 8 vCPUs (AMD EPYC).", "RPBE points that relax a cluster, with the search for lower states (first steps chosen on PET-MAD-S v1.6.0, corrected to them), in the DFT code (108 atoms): 918 s on 32 vCPUs (AMD EPYC).", "PBEsol points that relax a cluster, with the search for lower states (first steps chosen on PET-MAD-S v1.6.0, corrected to them), in the DFT code (108 atoms): 3,185 s on 32 vCPUs (Intel Xeon)."]}